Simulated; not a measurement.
{"material": "Fm-3m Pd(111) on C2/c Ta₂O₅(100)", "family": "metals on semiconductors and insulators", "design": {"substrate": "Ta2O5", "film": "Pd", "fit": 1}, "method": "One abrupt interface between two stoichiometric slabs in vacuum, at 0 K, with the film strained to the substrate. Indices are on the axes of each space group's standard setting. Each crystal was relaxed beforehand in r²SCAN+rVV10 in VASP. The learned potential PET-MAD ranked its faces and endings, and with D3 chose the arrangement, and but for magnetic metals and some other magnets set the film's thinning and inner displacements and each slab's far face, which DFT holds as they are. r²SCAN+rVV10 in our DFT code (PAW, 480 eV, dipole correction) relaxed up to 6 Å on each side of the interface, and the same atoms of each slab alone, for up to three pairs of endings. The values are those of the pair with the highest work of separation less the cost of its two cuts, which is the potential's less what the bare slabs gain in DFT. Band edges are those of the unstrained bulk crystals in HSE06, plus any spin–orbit shift from r²SCAN in VASP, lined up by the atoms' potentials in each slab's middle, and followed to the interface along any field there.", "check_against_measurements": {"summary": "The barriers were compared with published measurements on 249 pairs, whatever face was measured and with a pair's two barriers related by its measured gap, and were 0.45 eV off for electrons and 0.53 for holes (root mean square), with the largest misses on wide gaps. Their differences between two substrates under one metal beat predicting none, though for electrons only narrowly without the gaps of over 5 eV, but those between two metals on one substrate didn't: they were 0.44 eV off against 0.38, though 70% of those measured at 0.2 eV or more had the right sign. The works were compared with those of 62 pairs, mostly from liquid drops on ceramics or glass and then raised by 28% (the median by which the solid metals' calculated surface energies exceed their liquids' measured surface tensions), and were 0.76 J/m² too high on average, most of all on nitrides, SiC and diamond, and their differences were worse than predicting none (1.04 against 0.54 J/m²). The dipole is unchecked. Where two metals' barriers were calculated to differ by 0.65 eV or more, the measured difference was typically a third of that, so a ranking of metals is the calculation's, and may not hold in real contacts. The 25 electron barriers that were calculated at 0.6 eV or less, with 1.5 eV or more for holes, were 0.5 eV too low on average. About a fifth of the library was added after this comparison: most of its magnets, ordered alloys and semimetals, every crystal of over 24 atoms, and those with Pr, Nd or a noble gas. Eleven electron barriers with those metals, seven of them Cr's, were then 0.77 eV off, or 0.43 without Cr on BN, which was 2.2 eV too low. Three more were stopped unfinished.", "properties": {"electron barrier": {"bar": "missed, with an error in a change of substrate of 0.63 eV, against a bar of 0.40 and 1.31 for predicting no change", "least_change_taken_as_resolved": "0.65 eV"}, "hole barrier": {"bar": "missed, with an error in a change of substrate of 0.80 eV, against a bar of 0.40 and 1.71 for predicting no change", "least_change_taken_as_resolved": "0.8 eV"}}, "failed": {"a barrier's change between two metals on one substrate": "an error of 0.44 eV, against a bar of 0.40 and 0.38 for predicting no change", "work of separation": "an error in a change of 1.04 J/m², against a bar of 0.45 and 0.54 for predicting no change"}}, "known_limit": "Against measurements of liquid metals on crystals with a gap, this method's works of separation did worse than predicting no change. They are those of ideal, clean faces, and can be many times the measured ones, above all on diamond, SiC and nitrides. Our DFT code often warns that a k-mesh, which is shifted off Γ, lacks the crystal's symmetry. For 107 bulk crystals with that warning, the HSE06 gaps were within 0.1 eV of VASP's. Its effect on the slabs is untested.", "warnings": ["This is the B form of Ta₂O₅, which is made under pressure, and not the form of usual films.", "Nothing tests how far the two crystals would react in time, or whether this interface could be grown. Other faces, endings or oxygen contents can give very different values."], "substrate": {"formula": "Ta2O5", "space_group": "C2/c", "lattice_lengths_A": [12.798, 4.838, 5.511], "face": "(100)", "cells_in_the_ending": 1, "outer_planes_before_relaxing": "O₂, Ta₂ at 0.8 Å, O₂ at 1.2 Å, O₂ at 2.5 Å", "on_the_relaxed_bare_face": "each element's outermost atom lies at a depth of 0.0 Å for O and 0.8 Å for Ta", "hse06_gap_eV": 4.69, "r2scan_rvv10_gap_without_spin_orbit_coupling_eV": 3.68, "spin_orbit_coupling_included": true, "bare_ionisation_energy_eV": 8.86, "bare_electron_affinity_eV": 4.18}, "film": {"formula": "Pd", "space_group": "Fm-3m", "lattice_lengths_A": [3.897, 3.897, 3.897], "face": "(111)", "cells_in_the_ending": 1, "outer_planes_before_relaxing": "Pd, Pd at 2.3 Å", "note": "The lattice lengths are the unstrained crystal's, and the bare levels the strained film's.", "bare_work_function_eV": 5.32}, "fit": "4 cells of Pd(111) on 1 of Ta₂O₅(100), with [1-21] along [010], in 26.7 Å² and 66 atoms; the film is strained by +1.4% and +0.0% in the plane and −0.4% along its normal", "values": {"electron_barrier_eV": 1.0, "hole_barrier_eV": 3.68, "work_of_separation_J_per_m2": 1.24, "shortest_distance_across_A": 2.11, "interface_dipole_eV": 0.14}, "standard_errors": {}, "definitions": {"electron_barrier_eV": "The substrate's conduction edge less the Fermi level.", "hole_barrier_eV": "The Fermi level less the substrate's valence edge.", "work_of_separation_J_per_m2": "The energy to part the interface into two relaxed slabs, with the film still strained.", "shortest_distance_across_A": "The shortest distance between an atom of the substrate and one of the film.", "interface_dipole_eV": "How far joining raises the film's levels against the substrate's, from where a common vacuum level puts them."}, "search": ["the learned potential PET-MAD, with D3's dispersion, relaxed 32 placings, and has a work of separation of 1.36 J/m² for this one", "Ta₂O₅ ends, before relaxing and in one cell of its face, in O₂, Ta₂ at 0.8 Å, O₂ at 1.2 Å, O₂ at 2.5 Å"], "other_endings": [], "bonding": "shortest distance across 2.11 Å (Pd–O, the film's atom first); contacts within 1.17 times their covalent radii and 0.7 Å of both atoms' shortest: Pd–O 7.5 per nm² at 2.11 Å, Pd–Ta 7.5 per nm² at 3.00–3.06 Å", "structure": {"cell_A": [[4.838, 0.0, 0.0], [0.0, 5.511, 0.0], [0.0, 0.0, 44.8]], "symbols": "O O Ta Ta O O O O O O Ta Ta O O O O Ta Ta O O O O O O Ta Ta O O O O Ta Ta O O O O O O Ta Ta O O Pd Pd Pd Pd Pd Pd Pd Pd Pd Pd Pd Pd Pd Pd Pd Pd Pd Pd Pd Pd Pd Pd Pd Pd", "substrate_atoms": 42, "positions_from_the_learned_potential_A": [[0.14, 5.14, 7.04], [4.69, 2.39, 7.04], [1.07, 3.65, 7.85], [3.75, 0.89, 7.85], [2.27, 2.12, 7.86], [2.56, 4.88, 7.86], [4.34, 0.99, 9.65], [0.49, 3.74, 9.65], [2.7, 2.86, 10.98], [2.14, 0.11, 10.99], [3.64, 1.34, 11.38], [1.2, 4.09, 11.38], [4.49, 5.05, 12.19], [0.35, 2.29, 12.19], [2.77, 1.22, 13.3], [2.07, 3.98, 13.3], [3.61, 4.94, 14.12], [1.23, 2.19, 14.12], [4.56, 3.41, 14.5], [0.27, 0.66, 14.5], [1.96, 2.55, 15.85], [2.88, 5.3, 15.85], [0.27, 4.44, 17.19], [4.56, 1.68, 17.19], [1.23, 2.91, 17.58], [3.61, 0.15, 17.58], [2.07, 1.12, 18.39], [2.77, 3.88, 18.39], [0.35, 2.8, 19.51], [4.49, 0.05, 19.51], [1.2, 0.98, 20.29], [3.63, 3.74, 20.29], [2.13, 4.97, 20.71], [2.71, 2.22, 20.72], [4.33, 4.13, 22.05], [0.51, 1.38, 22.05], [2.69, 0.42, 23.7], [2.16, 3.18, 23.68], [3.7, 4.31, 23.8], [1.15, 1.56, 23.8], [4.58, 2.69, 24.56], [0.27, 5.45, 24.56], [3.2, 2.61, 37.76], [4.01, 1.23, 35.52], [4.82, 5.37, 33.3], [3.22, 2.62, 31.09], [4.05, 1.24, 28.88], [2.43, 1.25, 26.62], [3.2, 5.37, 37.76], [4.01, 3.99, 35.52], [4.82, 2.61, 33.3], [3.23, 5.37, 31.1], [4.04, 4.01, 28.88], [2.47, 4.01, 26.62], [0.78, 3.99, 37.76], [1.59, 2.61, 35.52], [2.4, 1.24, 33.3], [0.81, 3.99, 31.08], [1.62, 2.62, 28.86], [0.02, 2.63, 26.66], [0.78, 1.24, 37.76], [1.59, 5.37, 35.52], [2.4, 3.99, 33.3], [0.81, 1.24, 31.09], [1.64, 5.38, 28.88], [0.04, 5.39, 26.66]], "relaxed_positions_A": [[0.14, 5.14, 7.04], [4.69, 2.39, 7.04], [1.07, 3.65, 7.85], [3.75, 0.89, 7.85], [2.27, 2.12, 7.86], [2.56, 4.88, 7.86], [4.34, 0.99, 9.65], [0.49, 3.74, 9.65], [2.7, 2.86, 10.98], [2.14, 0.11, 10.99], [3.64, 1.34, 11.38], [1.2, 4.09, 11.38], [4.49, 5.05, 12.19], [0.35, 2.29, 12.19], [2.77, 1.22, 13.3], [2.07, 3.98, 13.3], [3.61, 4.94, 14.12], [1.23, 2.19, 14.12], [4.56, 3.41, 14.5], [0.27, 0.66, 14.5], [1.96, 2.55, 15.85], [2.88, 5.3, 15.85], [0.27, 4.44, 17.19], [4.56, 1.68, 17.19], [1.23, 2.91, 17.58], [3.61, 0.15, 17.58], [2.07, 1.12, 18.39], [2.77, 3.88, 18.39], [0.35, 2.81, 19.5], [4.49, 0.05, 19.5], [1.19, 1.01, 20.31], [3.65, 3.77, 20.32], [2.14, 4.99, 20.7], [2.7, 2.24, 20.7], [4.34, 4.11, 22.06], [0.48, 1.36, 22.05], [2.68, 0.41, 23.64], [2.15, 3.16, 23.63], [3.68, 4.3, 23.83], [1.15, 1.55, 23.81], [4.57, 2.68, 24.55], [0.27, 5.43, 24.54], [3.2, 2.62, 37.74], [4.01, 1.24, 35.5], [4.82, 5.38, 33.29], [3.22, 2.63, 31.07], [4.06, 1.26, 28.86], [2.44, 1.28, 26.58], [3.2, 5.38, 37.74], [4.01, 4.0, 35.5], [4.82, 2.62, 33.29], [3.23, 5.38, 31.08], [4.05, 4.02, 28.86], [2.5, 4.04, 26.57], [0.78, 4.0, 37.74], [1.59, 2.62, 35.5], [2.4, 1.25, 33.29], [0.81, 4.0, 31.06], [1.63, 2.63, 28.84], [0.03, 2.65, 26.63], [0.78, 1.25, 37.74], [1.59, 5.38, 35.5], [2.4, 4.0, 33.29], [0.81, 1.25, 31.07], [1.65, 5.39, 28.86], [0.06, 5.41, 26.64]], "largest_force_eV_per_A": 0.031}, "run_times": ["structure search with the learned potential PET-MAD and D3 (66 atoms): 174 s on 16 vCPUs (AMD EPYC).", "r²SCAN+rVV10 potentials and edges of a bulk crystal in our DFT code (14 atoms): 9 s on 16 vCPUs (Intel Xeon).", "HSE06 band edges of a bulk crystal in our DFT code (14 atoms): 10 s on 16 vCPUs (AMD EPYC).", "r²SCAN+rVV10 relaxation of a slab in our DFT code, 3 runs (24 to 66 atoms): 30 to 261 s each on 16 vCPUs (AMD EPYC, Intel Xeon).", "r²SCAN+rVV10 single point of a slab in our DFT code, 3 runs (24 to 66 atoms): 30 to 115 s each on 16 vCPUs (AMD EPYC)."]}